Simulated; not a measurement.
{"material": "Fd-3m YRh₂(111) on F-43m InSb(111)A", "family": "metals on semiconductors and insulators", "design": {"substrate": "InSb", "film": "YRh2", "fit": 1}, "method": "One abrupt interface between two stoichiometric slabs in vacuum, at 0 K, with the film strained to the substrate. Indices are on the axes of each space group's standard setting. Each crystal was relaxed beforehand in r²SCAN+rVV10 in VASP. The learned potential PET-MAD ranked its faces and endings, and with D3 chose the arrangement, and but for magnetic metals and some other magnets set the film's thinning and inner displacements and each slab's far face, which DFT holds as they are. r²SCAN+rVV10 in our DFT code (PAW, 480 eV, dipole correction) relaxed up to 6 Å on each side of the interface, and the same atoms of each slab alone, for up to three pairs of endings. The values are those of the pair with the highest work of separation less the cost of its two cuts, which is the potential's less what the bare slabs gain in DFT. Band edges are those of the unstrained bulk crystals in HSE06, plus any spin–orbit shift from r²SCAN in VASP, lined up by the atoms' potentials in each slab's middle, and followed to the interface along any field there.", "check_against_measurements": {"summary": "The barriers were compared with published measurements on 249 pairs, whatever face was measured and with a pair's two barriers related by its measured gap, and were 0.45 eV off for electrons and 0.53 for holes (root mean square), with the largest misses on wide gaps. Their differences between two substrates under one metal beat predicting none, though for electrons only narrowly without the gaps of over 5 eV, but those between two metals on one substrate didn't: they were 0.44 eV off against 0.38, though 70% of those measured at 0.2 eV or more had the right sign. The works were compared with those of 62 pairs, mostly from liquid drops on ceramics or glass and then raised by 28% (the median by which the solid metals' calculated surface energies exceed their liquids' measured surface tensions), and were 0.76 J/m² too high on average, most of all on nitrides, SiC and diamond, and their differences were worse than predicting none (1.04 against 0.54 J/m²). The dipole is unchecked. Where two metals' barriers were calculated to differ by 0.65 eV or more, the measured difference was typically a third of that, so a ranking of metals is the calculation's, and may not hold in real contacts. The 25 electron barriers that were calculated at 0.6 eV or less, with 1.5 eV or more for holes, were 0.5 eV too low on average. About a fifth of the library was added after this comparison: most of its magnets, ordered alloys and semimetals, every crystal of over 24 atoms, and those with Pr, Nd or a noble gas. Eleven electron barriers with those metals, seven of them Cr's, were then 0.77 eV off, or 0.43 without Cr on BN, which was 2.2 eV too low. Three more were stopped unfinished.", "properties": {"electron barrier": {"bar": "missed, with an error in a change of substrate of 0.63 eV, against a bar of 0.40 and 1.31 for predicting no change", "least_change_taken_as_resolved": "0.65 eV"}, "hole barrier": {"bar": "missed, with an error in a change of substrate of 0.80 eV, against a bar of 0.40 and 1.71 for predicting no change", "least_change_taken_as_resolved": "0.8 eV"}}, "failed": {"a barrier's change between two metals on one substrate": "an error of 0.44 eV, against a bar of 0.40 and 0.38 for predicting no change", "work of separation": "an error in a change of 1.04 J/m², against a bar of 0.45 and 0.54 for predicting no change"}}, "known_limit": "Against measurements of liquid metals on crystals with a gap, this method's works of separation did worse than predicting no change. They are those of ideal, clean faces, and can be many times the measured ones, above all on diamond, SiC and nitrides. Our DFT code often warns that a k-mesh, which is shifted off Γ, lacks the crystal's symmetry. For 107 bulk crystals with that warning, the HSE06 gaps were within 0.1 eV of VASP's. Its effect on the slabs is untested.", "warnings": ["Nothing tests how far the two crystals would react in time, or whether this interface could be grown. Other faces, endings or oxygen contents can give very different values."], "caution": "Some of these results are doubtful; see the notes after them.", "substrate": {"formula": "InSb", "space_group": "F-43m", "lattice_lengths_A": [6.528, 6.528, 6.528], "face": "(111)A", "cells_in_the_ending": 4, "outer_planes_before_relaxing": "Sb, In₄ at 2.8 Å", "on_the_relaxed_bare_face": "each element's outermost atom lies at a depth of 0.0 Å for Sb and 0.5 Å for In", "hse06_gap_eV": 0.09, "r2scan_rvv10_gap_without_spin_orbit_coupling_eV": 0.09, "spin_orbit_coupling_included": true, "bare_ionisation_energy_eV": 4.39, "bare_electron_affinity_eV": 4.3}, "film": {"formula": "YRh2", "space_group": "Fd-3m", "lattice_lengths_A": [7.482, 7.482, 7.482], "face": "(111)", "cells_in_the_ending": 1, "outer_planes_before_relaxing": "Rh, Y at 0.5 Å, Rh₃ at 2.2 Å", "on_the_relaxed_bare_face": "each element's outermost atom lies at a depth of 0.0 Å for Rh and 0.4 Å for Y", "note": "The lattice lengths are the unstrained crystal's, and the bare levels the strained film's.", "bare_work_function_eV": 3.37}, "fit": "3 cells of YRh₂(111) on 4 of InSb(111)A, with [11-2] along [10-1], in 73.8 Å² and 102 atoms; the film is strained by +0.7% and +0.7% in the plane and −0.6% along its normal", "values": {"electron_barrier_eV": -0.14, "hole_barrier_eV": 0.23, "work_of_separation_J_per_m2": 2.75, "shortest_distance_across_A": 2.62, "interface_dipole_eV": -0.79}, "standard_errors": {"electron_barrier_eV": 0.2, "hole_barrier_eV": 0.2, "interface_dipole_eV": 0.2}, "definitions": {"electron_barrier_eV": "The substrate's conduction edge less the Fermi level.", "hole_barrier_eV": "The Fermi level less the substrate's valence edge.", "work_of_separation_J_per_m2": "The energy to part the interface into two relaxed slabs, with the film still strained.", "shortest_distance_across_A": "The shortest distance between an atom of the substrate and one of the film.", "interface_dipole_eV": "How far joining raises the film's levels against the substrate's, from where a common vacuum level puts them.", "standard_errors": "Rough allowances for tied endings, a field in a slab, charge in r²SCAN's bands or a semimetal's gap on the k-mesh. They aren't statistical, and leave out the method's own error."}, "search": ["the learned potential PET-MAD, with D3's dispersion, relaxed 48 placings of 6 pairs of endings, and has a work of separation of 2.97 J/m² for this one", "InSb(111)A is made neutral by a partly filled outer plane, and ends, before relaxing and in 4 cells of its face, in Sb, In₄ at 2.8 Å", "YRh₂ ends, before relaxing and in one cell of its face, in Rh, Y at 0.5 Å, Rh₃ at 2.2 Å"], "other_endings": ["in the same DFT with InSb ending in In₃, Sb₄ at 0.9 Å, which ranks 0.19 J/m² behind: electron barrier 0.03 eV, hole barrier 0.06 eV, dipole −0.76 eV and work of separation 2.47 J/m², with a bare ionisation energy of 4.19 eV for InSb and Rh–Sb nearest across (its joined cell's furthest atom, of In, moved 2.96 Å; less sure, for charge in r²SCAN's own bands, states deep in a bare slab's gap, a rearranged joined cell and the start of a reaction or of mixing)", "in the same DFT with InSb ending in In₃, Sb₄ at 0.9 Å and YRh₂ ending in Y, Rh at 0.5 Å, Y at 1.1 Å, Rh₃ at 2.7 Å, which ranks 0.49 J/m² behind: electron barrier −0.20 eV, hole barrier 0.29 eV, dipole −0.25 eV and work of separation 2.22 J/m², with a bare ionisation energy of 4.19 eV for InSb, a bare work function of 3.66 eV for YRh₂ and Rh–In nearest across (its joined cell's furthest atom, of Sb, moved 0.70 Å; less sure, for charge in r²SCAN's own bands, a negative barrier and states deep in a bare slab's gap)"], "bonding": "shortest distance across 2.62 Å (Rh–Sb, the film's atom first); contacts within 1.17 times their covalent radii and 0.7 Å of both atoms' shortest: Rh–Sb 13.6 per nm² at 2.62–2.96 Å, Rh–In 12.2 per nm² at 2.68–3.18 Å, Y–Sb 5.4 per nm² at 3.14–3.33 Å, Y–In 6.8 per nm² at 3.22–3.29 Å", "structure": {"cell_A": [[9.231, 0.0, 0.0], [-4.616, 7.995, 0.0], [0.0, 0.0, 48.0]], "symbols": "Sb Sb Sb In In In In Sb Sb Sb Sb In In In In Sb Sb Sb Sb In In In In Sb Sb Sb Sb In In In In Sb Sb Sb Sb In In In In Sb Sb Sb Sb In In In In Sb Y Rh Rh Rh Y Rh Y Rh Rh Rh Y Rh Y Rh Rh Rh Y Rh Y Rh Rh Rh Y Rh Y Rh Rh Rh Y Rh Y Rh Rh Rh Y Rh Y Rh Rh Rh Y Rh Y Rh Rh Rh Y Rh Y Rh Rh Rh Y Rh", "substrate_atoms": 48, "positions_from_the_learned_potential_A": [[9.16, 0.04, 7.27], [6.93, 3.9, 7.26], [4.7, 0.04, 7.26], [2.32, 0.72, 8.55], [-0.51, 5.63, 8.55], [6.93, 1.33, 8.56], [5.15, 5.63, 8.56], [2.31, 1.35, 11.31], [0.01, 5.32, 11.31], [6.92, 1.33, 11.37], [4.6, 5.32, 11.31], [4.62, 2.66, 12.27], [2.31, 6.66, 12.27], [0.0, 2.66, 12.27], [-2.31, 6.66, 12.27], [4.62, 2.66, 15.09], [2.31, 6.66, 15.09], [0.0, 2.66, 15.09], [-2.31, 6.66, 15.09], [-2.31, 4.0, 16.04], [-4.62, 7.99, 16.04], [2.31, 4.0, 16.04], [0.0, 7.99, 16.04], [-2.31, 4.0, 18.86], [-4.62, 7.99, 18.86], [2.31, 4.0, 18.86], [0.0, 7.99, 18.86], [-0.0, 5.33, 19.8], [2.31, 1.33, 19.8], [4.62, 5.33, 19.8], [6.92, 1.33, 19.8], [-0.0, 5.33, 22.63], [2.31, 1.33, 22.63], [4.62, 5.33, 22.63], [6.92, 1.33, 22.63], [2.3, 6.66, 23.68], [4.61, 2.67, 23.57], [-2.36, 6.68, 23.7], [-0.01, 2.69, 23.48], [0.8, 7.36, 26.28], [3.87, 3.17, 26.33], [-3.2, 7.61, 26.77], [7.2, 2.59, 26.26], [3.5, 6.17, 26.45], [-1.38, 5.38, 26.21], [5.43, 1.51, 28.52], [1.03, 2.46, 26.1], [0.83, 4.27, 28.72], [5.49, 1.54, 40.74], [3.15, 5.57, 39.36], [5.5, 4.2, 39.36], [3.15, 2.85, 39.36], [5.47, 1.54, 37.62], [3.93, 4.21, 37.3], [-2.22, 4.21, 36.7], [4.7, 2.88, 35.08], [7.01, 1.54, 35.08], [4.7, 5.54, 35.08], [-2.23, 4.22, 33.48], [5.43, 1.56, 32.93], [3.93, 4.21, 32.41], [6.24, 0.2, 30.83], [3.89, 1.58, 30.77], [6.27, 2.9, 30.78], [4.09, 4.46, 29.16], [1.97, 6.77, 28.6], [0.87, 4.21, 40.74], [3.15, 0.24, 39.36], [0.89, 6.87, 39.36], [-1.46, 5.51, 39.36], [0.85, 4.21, 37.62], [-0.69, 6.87, 37.3], [2.39, 6.87, 36.7], [0.09, 5.54, 35.08], [2.39, 4.21, 35.08], [4.7, 0.21, 35.08], [2.41, 6.9, 33.48], [0.88, 4.14, 32.97], [-0.68, 6.88, 32.38], [1.66, 2.87, 30.79], [-0.73, 4.24, 30.92], [1.63, 5.59, 30.95], [-1.1, 6.91, 29.09], [2.44, 1.8, 28.34], [-3.74, 6.87, 40.74], [-1.46, 2.9, 39.36], [0.89, 1.54, 39.36], [7.77, 0.18, 39.36], [-3.76, 6.87, 37.62], [-0.69, 1.54, 37.3], [2.39, 1.54, 36.7], [0.09, 0.21, 35.08], [-2.22, 6.87, 35.08], [0.09, 2.87, 35.08], [2.38, 1.52, 33.45], [-3.76, 6.9, 32.88], [-0.69, 1.57, 32.31], [-2.99, 5.54, 30.78], [3.9, 6.88, 30.77], [1.59, 0.26, 30.74], [-0.55, 1.14, 28.93], [-1.88, 3.93, 28.56]], "relaxed_positions_A": [[9.16, 0.04, 7.27], [6.93, 3.9, 7.26], [4.7, 0.04, 7.26], [2.32, 0.72, 8.55], [-0.51, 5.63, 8.55], [6.93, 1.33, 8.56], [5.15, 5.63, 8.56], [2.31, 1.35, 11.31], [0.01, 5.32, 11.31], [6.92, 1.33, 11.37], [4.6, 5.32, 11.31], [4.62, 2.66, 12.27], [2.31, 6.66, 12.27], [0.0, 2.66, 12.27], [-2.31, 6.66, 12.27], [4.62, 2.66, 15.09], [2.31, 6.66, 15.09], [0.0, 2.66, 15.09], [-2.31, 6.66, 15.09], [-2.31, 4.0, 16.04], [-4.62, 7.99, 16.04], [2.31, 4.0, 16.04], [0.0, 7.99, 16.04], [-2.31, 4.0, 18.86], [-4.62, 7.99, 18.86], [2.31, 4.0, 18.86], [0.0, 7.99, 18.86], [0.0, 5.33, 19.8], [2.31, 1.33, 19.8], [4.62, 5.33, 19.8], [6.92, 1.33, 19.8], [0.0, 5.33, 22.63], [2.31, 1.33, 22.63], [4.62, 5.33, 22.63], [6.92, 1.33, 22.63], [2.3, 6.65, 23.69], [4.59, 2.67, 23.56], [-2.34, 6.67, 23.72], [-0.0, 2.69, 23.51], [0.77, 7.38, 26.27], [3.83, 3.21, 26.34], [-3.24, 7.69, 26.81], [6.99, 2.68, 26.35], [3.47, 6.24, 26.53], [-1.42, 5.41, 26.26], [5.36, 1.49, 28.61], [0.92, 2.48, 26.16], [0.82, 4.29, 28.77], [5.5, 1.57, 40.79], [3.16, 5.59, 39.41], [5.51, 4.23, 39.41], [3.16, 2.87, 39.42], [5.48, 1.57, 37.68], [3.94, 4.23, 37.35], [-2.21, 4.23, 36.75], [4.71, 2.9, 35.14], [7.02, 1.56, 35.13], [4.71, 5.56, 35.14], [-2.24, 4.23, 33.53], [5.44, 1.59, 33.01], [3.91, 4.23, 32.45], [6.23, 0.24, 30.91], [3.89, 1.58, 30.88], [6.23, 2.9, 30.84], [4.13, 4.48, 29.19], [1.92, 6.84, 28.64], [0.88, 4.23, 40.79], [3.16, 0.26, 39.41], [0.89, 6.89, 39.41], [-1.45, 5.54, 39.42], [0.86, 4.23, 37.68], [-0.68, 6.9, 37.35], [2.4, 6.89, 36.75], [0.1, 5.56, 35.14], [2.4, 4.23, 35.13], [4.71, 0.23, 35.14], [2.42, 6.93, 33.52], [0.88, 4.18, 33.04], [-0.66, 6.88, 32.43], [1.62, 2.88, 30.83], [-0.72, 4.25, 30.98], [1.65, 5.58, 30.98], [-1.14, 6.92, 29.13], [2.49, 1.88, 28.34], [-3.73, 6.9, 40.79], [-1.45, 2.92, 39.41], [0.89, 1.56, 39.41], [7.78, 0.21, 39.42], [-3.75, 6.9, 37.68], [-0.68, 1.57, 37.35], [2.4, 1.57, 36.75], [0.1, 0.23, 35.14], [-2.21, 6.89, 35.13], [0.09, 2.9, 35.14], [2.39, 1.54, 33.5], [-3.75, 6.93, 32.97], [-0.68, 1.58, 32.37], [-3.0, 5.56, 30.86], [3.91, 6.9, 30.84], [1.58, 0.26, 30.79], [-0.64, 1.17, 29.02], [-1.92, 3.99, 28.62]], "largest_force_eV_per_A": 0.035}, "notes_on_the_results": {"warnings": ["InSb's bare levels, and so the dipole, are those of its partly filled plane, and may be far from a real surface's. So may the line-up, where the crystals hardly bond.", "r²SCAN inverts InSb's bands, at least with spin–orbit coupling, so its shifts are those of its p and s levels at Γ, which were told apart once beforehand. Its edges are less sure for that.", "The Fermi level has reached r²SCAN's own conduction band, whose carriers hold it back, so the barriers are less sure. The edges are read just behind the relaxed atoms.", "A negative barrier's size isn't reliable, since the edges were corrected after the charge had settled, and the k-mesh misses the band's extremum. It means that there is little or no barrier, and that the other is about the gap.", "The joined cell has rearranged, moving an atom of In in InSb by 2.4 Å, and another search could end elsewhere.", "Alone, the slab of InSb has rearranged, moving an atom of In by 2.8 Å. Its bare levels are that slab's, and the work is measured against it."]}, "run_times": ["structure search with the learned potential PET-MAD and D3 (102 atoms): 430 s on 16 vCPUs (AMD EPYC).", "r²SCAN+rVV10 potentials and edges of a bulk crystal in our DFT code (2 atoms): 5 s on 16 vCPUs (AMD EPYC).", "HSE06 band edges of a bulk crystal in our DFT code (2 atoms): 6 s on 16 vCPUs (AMD EPYC).", "r²SCAN+rVV10 relaxation of a slab in our DFT code, 7 runs (48 to 102 atoms): 36 to 229 s each on 16 vCPUs (AMD EPYC, Intel Xeon).", "r²SCAN+rVV10 single point of a slab in our DFT code, 7 runs (48 to 102 atoms): 40 to 365 s each on 16 vCPUs (AMD EPYC, Intel Xeon)."]}